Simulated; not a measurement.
{"formula": "Fr2U3S6", "space_group": "C2/m", "property": "Bader charges", "method": {"name": "r²SCAN+rVV10, with Bader's analysis of the density", "program": "our DFT code", "known_error": "In our tests on over 100 crystals, our DFT code's and VASP's mean charges of an element differed by 0.01 e in the median, and by about 0.3 e at most, in perchlorates, where our DFT code's match a calculation with all the electrons."}, "notes": ["A Bader charge is not an oxidation state: in a salt it's usually smaller, and in an alloy it also counts how the atoms share the space.", "Our own script averages the atoms' charges, and gives any maximum of the density on a bond between two like atoms of a non-metal or metalloid to those atoms.", "Electrons between the atoms, as in an electride, count as an atom's unless the density has a maximum there.", "The values leave out spin–orbit coupling.", "The remaining notes are on the crystal's structure and ground state.", "Nearly all the compounds of Fr from which the hull is built are copies of like elements' compounds, so a missing competing phase is likelier than usual.", "A partly filled 5f shell has several states in r²SCAN, and a calculation can end in one that is up to 0.1 eV per atom above the lowest, with another gap and another ranking of the magnetic orders. In our tests, r²SCAN's volumes for metals with moments on uranium ran from 4% too small to 7% too large.", "DFT can miss strong correlation in the 5f bands of uranium, so the real states at the Fermi level may be quite different.", "r²SCAN+rVV10 can give a metal moments that are too large, or that the real one lacks, and can choose the wrong order."], "caution": "The crystal's structure or ground state is in some doubt; see the notes after the results.", "structure": {"cell": {"a": 7.116, "b": 12.324, "c": 8.655, "beta": 105.87}, "sites": [["Fr", "4g", 0, 0.1668, 0], ["U", "2c", 0, 0, 0.5], ["U", "4h", 0, 0.334, 0.5], ["S", "4i", 0.2737, 0, 0.3236], ["S", "8j", 0.2247, 0.1672, 0.6759]], "relaxed_in": "r²SCAN+rVV10", "starting_structure": "a guess, made by putting other elements into another crystal's structure, with its cell estimated from like compounds, by learned potentials and a fit to DFT's volumes"}, "values": {"mean_charges_e": {"Fr": 0.82, "U": 1.99, "S": -1.27}, "mean_basin_volumes_Å3": {"Fr": 42.1, "U": 21.1, "S": 32.9}}, "ground_state": {"method": "r²SCAN+rVV10", "program": "our DFT code", "energy_above_hull_meV_per_atom": 0, "magnetic_order": "ferromagnetic", "kind_of_order_is_decided_in_this_method": false}, "notes_on_the_results": {"notes": ["The basins leave out 5% of the cell, where the density is under 0.001 electrons per bohr³.", "The remaining notes are on the crystal's structure and ground state.", "The ground state's moments on uranium are the spins alone, without the orbital moments that spin–orbit coupling brings. The real moments on uranium, and their order, may be quite different, and in many such metals they vanish.", "The magnetic order is undecided, since the lowest states are too close to rank with confidence.", "Spin–orbit coupling takes the ground state's density of states at the Fermi level from 0.34 to 0.45 per eV per atom."]}, "run_times": {"this_property": ["Our DFT code, r²SCAN+rVV10 single point with Bader charges (11 atoms, 294 k-points, spin-polarised): 3.8 min on 16 vCPUs (Intel Xeon)."]}}